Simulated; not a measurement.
{"formula": "Sr3AgSbO6", "space_group": "R-3c", "property": "elastic stiffness", "method": {"name": "r²SCAN, from the stresses under strains of about 1% with the atoms relaxed, at 0 K", "program": "dft", "known_error": "In our tests of r²SCAN on semiconductors and insulators without moments, the bulk modulus was typically 6% from the measured one (167 crystals), and the shear modulus 4%, mostly too high (57)."}, "notes": ["The constants are the independent ones, in Voigt's notation, with x along a and y in the plane of a and b.", "The first three moduli are a polycrystal's, as Hill's means of Reuss's and Voigt's bounds, and they give the sound speeds and the Debye temperature. The hydrostatic bulk modulus is a single crystal's, in the limit of zero pressure. The minimum conductivity is Cahill's estimate of what vibrations alone would carry in the same solid fully disordered, at high temperature, and isn't the crystal's.", "An elastically stable crystal can still have unstable vibrations.", "The values leave out spin–orbit coupling.", "The remaining notes are on the crystal's structure and ground state.", "r²SCAN puts Cu's and Ag's filled d levels too high, so such a compound's gap is typically 0.8 to 1.5 eV too narrow, and can close."], "values": {"bulk_modulus_GPa": 102, "shear_modulus_GPa": 49.8, "young_modulus_GPa": 129, "poisson_ratio": 0.29, "elastically_stable": true, "elastic_constants_GPa": {"C11": 163, "C12": 74.4, "C13": 58.0, "C33": 218, "C44": 46.8, "C14": -6.1}, "density_g_per_cm3": 5.98, "hydrostatic_bulk_modulus_GPa": 102, "bulk_modulus_bounds_GPa": [102, 103], "shear_modulus_bounds_GPa": [48.4, 51.2], "universal_anisotropy_index": 0.29, "bulk_over_shear_modulus": 2.06, "young_moduli_along_x_y_z_GPa": [122, 122, 190], "linear_compressibilities_along_x_y_z_per_TPa": [3.56, 3.56, 2.69], "longitudinal_sound_speed_km_per_s": 5.31, "transverse_sound_speed_km_per_s": 2.89, "mean_sound_speed_km_per_s": 3.22, "debye_temperature_K": 390, "minimum_lattice_thermal_conductivity_W_per_m_K": 1.0}, "structure": {"cell": {"a": 9.722, "c": 11.971}, "sites": [["Ag", "6a", 0, 0, 0.25], ["Sr", "18e", 0.348, 0, 0.25], ["Sb", "6b", 0, 0, 0], ["O", "36f", 0.0246, 0.1811, 0.4048]], "relaxed_in": "r²SCAN", "starting_structure": "a guess, made by putting other elements into another crystal's structure, and relaxing or resizing it with learned potentials"}, "ground_state": {"method": "r²SCAN", "program": "dft", "energy_above_hull_meV_per_atom": 0, "magnetic_order": "none"}, "run_times": {"this_property": ["r²SCAN relaxation in a fixed cell for the elastic constants, 5 runs (22 atoms, 54 k-points): from 13 s (1 step) to 29 s (4 steps) on 16 vCPUs (AMD EPYC), summing to 99 s."]}}